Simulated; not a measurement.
{"formula": "Eu2ThH8", "space_group": "Immm", "property": "Bader charges", "method": {"name": "r²SCAN, with Bader's analysis of the density", "program": "our DFT code", "known_error": "In our tests on over 100 crystals, our DFT code's and VASP's mean charges of an element differed by 0.01 e in the median, and by about 0.3 e at most, in perchlorates, where our DFT code's match a calculation with all the electrons."}, "notes": ["Sites are numbered by element in the order of the structure's list, and are given only where an element's atoms differ by 0.05 e or more.", "A Bader charge is not an oxidation state: in a salt it's usually smaller, and in an alloy it also counts how the atoms share the space.", "Our own script averages the atoms' charges, and gives any maximum of the density on a bond between two like atoms of a non-metal or metalloid to those atoms.", "The values leave out spin–orbit coupling.", "The remaining notes are on the crystal's structure and ground state.", "r²SCAN can make the volume of a compound of divalent Eu 5% too small.", "r²SCAN puts europium's filled 4f states too high, so the real gap may be much wider than r²SCAN's.", "The ground state's two gaps alone don't show whether spin–orbit coupling has inverted the bands.", "r²SCAN can choose the wrong magnetic order, or give one to a crystal that really has none."], "values": {"mean_charges_e": {"Eu": 1.48, "Th": 2.21, "H": -0.65}, "charges_of_unlike_sites_e": {"H1": -0.65, "H2": -0.59, "H3": -0.68}, "mean_basin_volumes_Å3": {"Eu": 18.6, "Th": 20.2, "H": 8.4}}, "structure": {"cell": {"a": 3.768, "b": 5.744, "c": 11.507}, "sites": [["Eu", "4i", 0, 0, 0.3223], ["Th", "2a", 0, 0, 0], ["H", "4h", 0, 0.2345, 0.5], ["H", "4j", 0.5, 0, 0.1443], ["H", "8l", 0, 0.2599, 0.1522]], "relaxed_in": "r²SCAN", "starting_structure": "a guess, made by putting other elements into another crystal's structure, and relaxing or resizing it with learned potentials"}, "ground_state": {"method": "r²SCAN", "program": "our DFT code", "energy_above_hull_meV_per_atom": 0, "magnetic_order": "antiferromagnetic"}, "run_times": {"this_property": ["Our DFT code, r²SCAN single point with Bader charges (22 atoms, 324 k-points, spin-polarised): 88 s on 16 vCPUs (Intel Xeon)."]}}